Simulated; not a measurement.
{"property": "how strain changes a point defect's energies", "host": "rhombohedral LaAlO3", "formula": "LaAlO3", "defect": "F on a site of O paired with Sr on a site of La", "symbol": "F_O–Sr_La", "method": "Plane-wave PAW DFT, in a supercell of 160 sites with one k-point away from Γ, Gaussian smearing of 0.01 eV and no symmetry, at 0 K and without vibrations, dispersion or spin–orbit coupling. Each charge starts from its own lowest site, structure and spin, which a search of many sites, rebonded shapes and random moves had found in r²SCAN and HSE06, without strain and with an older build. HSE06 relaxed the atoms to 0.005 eV/Å without strain, and to 0.01 at each strain of the series. DD-r²SCAN, r²SCAN and HSEsol each moved the atoms again, without strain. Each method has its own lattice and elastic constants, and its cutoff's middle is 510 eV in HSE06, 570 eV in DD-r²SCAN, 570 eV in r²SCAN and 570 eV in HSEsol. DD-r²SCAN is a dielectric-dependent global hybrid on r²SCAN, whose 22.6% of exact exchange is the inverse of r²SCAN's optical permittivity. Each relaxed cell was searched for lower electronic states, with an open shell's net spin held. A strained one starts from the unstrained structure and magnetic order, so another form may come lower under strain. Dipoles come from the stress less the perfect supercell's, averaged over the defect's own symmetry. Charged formation energies have Kumagai and Oba's correction, with r²SCAN's static permittivity and its slope in the strain. Their dipoles take the band edge's own slope, in place of the program's estimated offset.", "known_error": "Against measurements, and as a share of their mean size, HSE06 missed the volumes of 12 dopants in Si, Ge, GaAs and diamond by 20% on average, the pressure shifts of 16 levels in Si, Ge, GaAs and InP by 19%, and the traceless dipoles of 6 defects in Si and diamond by 26%, with every clear sign right. Most of those levels' shifts are largely the band's own. No other host was checked, and so no oxide or nitride.", "definitions": "Strain and stress are positive in tension. The conventional cell's a lies along x and its b in the plane of x and y, and tensors are listed as xx, yy, zz, yz, xz and xy. The elastic dipole is minus the formation energy's slope in the strain, with the atoms' chemical potentials fixed. The relaxation volume is that energy's slope in the pressure, where 1 Å³ is 6.24 meV/GPa. It's the crystal's change of volume at a fixed number of sites. An atom's listed neighbours are only its nearest, and may leave out bonds that are over about a tenth longer. A charged defect's values depend on where its electrons go, and have the Fermi level tied to the valence band's top unless they name the conduction band. Where a strain splits either edge, dipoles and slopes take its mean, while the series takes the highest valence state and the lowest conduction one. Under biaxial strain the crystal is a film on the named plane with a free face, and under uniaxial stress a bar along the named direction with free sides, both by linear elasticity. Planes or directions that are alike in HSE06 are listed apart where another method tells them apart. They may be alike only by chance. Otherwise that method's state has less symmetry, or a slight distortion was averaged away in HSE06, and then which of them is singled out is arbitrary. Slopes are for the printed orientation under each equivalent plane or direction. The series takes at each sign the one that lowers the energy most, as if the defect could turn. Each charge is oriented and turned by itself, so the difference of two charges' printed slopes needn't be a level's. The values hold only for the printed form and its copies under the host's symmetry. Any form on an unlike site or along an unlike bond wasn't strained, though it can lie close in energy and have slopes of the other sign.", "notes": ["This host's stress is far from linear in a strain of 1%, so its elastic constants, and the volumes and slopes that rest on them, are rough.", "All the methods share a supercell and k-point that needn't have the host's symmetry. Where an unpaired electron has nearly equal orbitals to choose from, that can pick one or turn the dipole.", "r²SCAN has no value for the charge +1, since a carrier spread over the supercell.", "In HSE06 even the far atoms around the charge +1 moved by a mean 0.16 Å, so its dipole probably depends on the supercell.", "The series has no value for the charge +1 at a biaxial strain of -2%, a biaxial strain of +1%, a biaxial strain of +2% and a uniaxial strain of -1%, since the whole supercell distorted, so the strained host may not be stable around it.", "In HSE06 even the far atoms around the charge 0 moved by a mean 0.14 Å, so its dipole probably depends on the supercell.", "At a uniaxial strain of +1% in HSE06, the charge 0 may have changed its form, as its energy is 23 meV higher than the stresses account for.", "The series has no value for the charge 0 at a biaxial strain of -2% and a uniaxial strain of -1%, since the whole supercell distorted, so the strained host may not be stable around it."], "host_crystal": {"space_group": "R-3c", "a_b_c_Å": {"HSE06": [5.359, 5.359, 13.07], "DD-r²SCAN": [5.341, 5.341, 13.046], "r²SCAN": [5.369, 5.369, 13.111], "HSEsol": [5.32, 5.32, 12.979]}, "volume_per_atom_Å3": {"HSE06": 10.83, "DD-r²SCAN": 10.74, "r²SCAN": 10.91, "HSEsol": 10.6}, "bulk_modulus_GPa": {"HSE06": 200, "DD-r²SCAN": 211, "r²SCAN": 200, "HSEsol": 211}, "elastic_constants_in_HSE06_GPa": {"C11": 333, "C12": 166, "C13": 95, "C14": 47, "C24": -47, "C33": 425, "C44": 115, "C56": 47, "C66": 83}, "band_gap_eV": {"HSE06": 5.46, "DD-r²SCAN": 6.22, "r²SCAN": 4.39, "HSEsol": 5.35}, "gap_under_pressure_meV_per_GPa": {"HSE06": -9.1, "DD-r²SCAN": -8.3, "r²SCAN": -5.9, "HSEsol": -11.1}, "dipole_to_add_per_unit_charge_for_the_conduction_band_in_HSE06_eV": [-3.9, -3.9, 2.6, 0.0, 0.0, 0.0]}, "states": [{"charge": 1, "net_spin_μB": 1, "structure_in_HSE06": {"point_group_within_0.04_Å": "1", "in_words": "One Sr has 1 F at 2.50 Å, 11 O at 2.54 to 2.85 Å and 8 Al at 3.19 to 3.40 Å, and lies on a site of La, which in the perfect crystal has 12 neighbours at a mean 2.68 Å. One F has 2 Al at 2.01 to 2.02 Å, 1 Sr at 2.50 Å and 2 La at 2.74 to 2.77 Å, and lies 0.29 Å from a site of O, which in the perfect crystal has 6 neighbours at a mean 2.42 Å. The host's other largest moves are O by 0.37 Å, O by 0.37 Å, O by 0.37 Å and O by 0.37 Å. The largest moments, in μB, are 0.51 on O and 0.12 on O.", "nearest_atoms_Å": ["Sr -0.01 -0.70 1.04", "F -0.01 0.70 -1.04", "Al -0.02 -0.82 -2.36", "Al -0.03 2.46 -0.06", "O 1.31 -0.02 3.10", "O -1.35 -2.94 1.03", "O -1.42 -0.08 3.13", "O -1.33 0.20 -3.26", "O 1.27 -2.98 1.03", "O -1.38 2.94 -1.28", "O 2.67 -0.62 0.81", "O 1.33 1.74 1.02", "O -1.37 -1.60 -1.29", "O -1.33 1.71 1.05", "O 1.29 -1.63 -1.31", "La 2.72 0.81 -1.20", "La -2.77 0.83 -1.20", "O -2.76 -0.61 0.80", "O -0.01 -2.40 3.31", "Al -0.03 -0.72 4.23"]}, "Bader_charges_and_volumes_in_HSE06": "Sr +1.63 e and 14.5 Å³; F -0.92 e and 10.5 Å³; the perfect host's Al +2.59 e and 3.1 Å³; the perfect host's La +2.19 e and 16.3 Å³; the perfect host's O -1.59 e and 11.6 Å³", "elastic_dipole_eV": {"HSE06": [-10.0, 0.2, 15.9, -3.2, 0.7, 3.0], "DD-r²SCAN": [-6.0, 1.4, 10.3, -0.9, 0.4, 3.3], "HSEsol": [-9.8, -0.2, 14.8, -3.3, 0.3, 2.6]}, "relaxation_volume_Å3": {"HSE06": 1.4, "DD-r²SCAN": 1.3, "HSEsol": 0.9}, "relaxation_volume_with_the_Fermi_level_at_the_conduction_band_Å3": {"HSE06": -0.1, "DD-r²SCAN": -0.1, "HSEsol": -0.9}, "slopes_of_the_formation_energy": {"meV_per_%_of_biaxial_strain": {"(0 0 1)": {"HSE06": 169, "DD-r²SCAN": 92, "HSEsol": 168}}, "meV_per_%_of_strain_under_uniaxial_stress": {"[1 0 0]": {"HSE06": 97, "DD-r²SCAN": 72, "HSEsol": 86}, "[1 1 0]": {"HSE06": -28, "DD-r²SCAN": -45, "HSEsol": -31}, "[0 1 0]": {"HSE06": 44, "DD-r²SCAN": 37, "HSEsol": 38}}}}, {"charge": 0, "net_spin_μB": 0, "structure_in_HSE06": {"point_group_within_0.1_Å": "1", "in_words": "One Sr has 1 F at 2.52 Å, 11 O at 2.59 to 2.84 Å and 8 Al at 3.20 to 3.41 Å, and lies on a site of La, which in the perfect crystal has 12 neighbours at a mean 2.68 Å. One F has 2 Al at 2.01 to 2.02 Å, 1 Sr at 2.52 Å and 2 La at 2.75 Å, and lies 0.29 Å from a site of O, which in the perfect crystal has 6 neighbours at a mean 2.42 Å. The host's other largest moves are O by 0.36 Å, O by 0.36 Å, O by 0.33 Å and O by 0.33 Å.", "nearest_atoms_Å": ["Sr -0.01 -0.73 1.03", "F -0.01 0.73 -1.03", "Al -0.01 -0.77 -2.36", "Al -0.01 2.50 -0.06", "O -1.38 -2.94 1.05", "O 1.36 -0.02 3.11", "O -1.37 -0.01 3.11", "O 1.35 -2.93 1.05", "O -1.34 0.24 -3.25", "O -1.33 3.00 -1.31", "O -1.35 1.78 1.03", "O 1.32 1.77 1.04", "O -1.34 -1.57 -1.32", "O 1.33 -1.57 -1.32", "O 2.71 -0.57 0.80", "La 2.73 0.85 -1.20", "O -2.73 -0.57 0.80", "La -2.75 0.85 -1.20", "O -0.01 -2.35 3.32", "Al -0.01 -0.68 4.23"]}, "Bader_charges_and_volumes_in_HSE06": "Sr +1.63 e and 14.6 Å³; F -0.92 e and 10.5 Å³", "elastic_dipole_eV": {"HSE06": [-7.8, -3.5, 15.1, -5.5, -0.2, -0.3], "DD-r²SCAN": [-5.3, -2.9, 10.3, -4.2, 0.1, 0.4], "r²SCAN": [-5.5, -2.9, 10.8, -4.3, 0.1, 0.1], "HSEsol": [-7.4, -3.8, 14.3, -5.7, 0.0, 0.4]}, "relaxation_volume_Å3": {"HSE06": 0.8, "DD-r²SCAN": 0.4, "r²SCAN": 0.4, "HSEsol": 0.5}, "slopes_of_the_formation_energy": {"meV_per_%_of_biaxial_strain": {"(0 0 1)": {"HSE06": 181, "DD-r²SCAN": 127, "r²SCAN": 132, "HSEsol": 179}}, "meV_per_%_of_strain_under_uniaxial_stress": {"[1 0 0]": {"HSE06": 38, "DD-r²SCAN": 22, "r²SCAN": 22, "HSEsol": 20}, "[1 1 0]": {"HSE06": 43, "DD-r²SCAN": 30, "r²SCAN": 33, "HSEsol": 34}, "[0 1 0]": {"HSE06": 38, "DD-r²SCAN": 37, "r²SCAN": 34, "HSEsol": 45}}}}], "levels": [{"transition": "(+1/0)", "above_the_valence_band_eV": {"HSE06": 0.09, "DD-r²SCAN": 0.5, "HSEsol": 0.06}, "growth_of_its_distance_from_the_valence_band_meV_per_GPa": {"HSE06": -4, "DD-r²SCAN": -6, "HSEsol": -3}, "growth_of_its_distance_from_the_conduction_band_meV_per_GPa": {"HSE06": -5, "DD-r²SCAN": -3, "HSEsol": -8}}], "agreement_of_the_methods": "Each of the defect's volumes and slopes has 3 to 4 methods. Of the 13 that aren't close to zero, they agree on every sign, and their range is a median 36% of the largest size. They agree on the order of the charges' volumes.", "series_in_HSE06": {"hydrostatic_pressure": {"volume_change_%": [-1.5, 0.0, 1.5], "pressure_GPa": [3.1, 0.0, -2.89], "band_gap_eV": [5.426, 5.456, 5.486], "charge_+1": {"change_in_formation_energy_meV": [23, 0, -28], "the_same_at_the_conduction_band_meV": [-7, 0, 1], "mean_distance_from_Sr_to_its_1_nearest_F_Å": [2.506, 2.504, 2.504], "mean_distance_from_F_to_its_2_nearest_Al_Å": [1.996, 2.014, 2.032]}, "charge_0": {"change_in_formation_energy_meV": [12, 0, -16], "mean_distance_from_Sr_to_its_1_nearest_F_Å": [2.52, 2.521, 2.522], "mean_distance_from_F_to_its_2_nearest_Al_Å": [1.996, 2.014, 2.032]}, "(+1/0)_above_the_valence_band_eV": [0.081, 0.092, 0.104]}, "biaxial_strain_on_(0 0 1)": {"strain_%": [-2.0, -1.0, 0.0, 1.0, 2.0], "stress_GPa": [-9.81, -4.72, 0.0, 4.4, 8.5], "volume_change_per_unit_strain": 1.55, "band_gap_eV": [5.244, 5.36, 5.456, 5.516, 5.526], "rise_of_the_valence_top_beyond_its_mean_slope_meV": [13, 3, 0, 23, 87], "charge_+1": {"change_in_formation_energy_meV": [null, -174, 0, null, null], "the_same_at_the_conduction_band_meV": [null, -271, 0, null, null], "mean_distance_from_Sr_to_its_1_nearest_F_Å": [null, 2.507, 2.504, null, null], "mean_distance_from_F_to_its_2_nearest_Al_Å": [null, 1.999, 2.014, null, null]}, "charge_0": {"change_in_formation_energy_meV": [null, -172, 0, 182, 352], "mean_distance_from_Sr_to_its_1_nearest_F_Å": [null, 2.526, 2.521, 2.515, 2.511], "mean_distance_from_F_to_its_2_nearest_Al_Å": [null, 1.997, 2.014, 2.032, 2.05]}, "(+1/0)_above_the_valence_band_eV": [null, 0.094, 0.092, null, null]}, "uniaxial_stress_along_[1 0 0]_unless_another_is_named": {"strain_%": [-1.0, 0.0, 1.0], "stress_GPa": [-2.82, 0.0, 3.0], "volume_change_per_unit_strain": 0.34, "band_gap_eV": [4.99, 5.456, 5.163], "rise_of_the_valence_top_beyond_its_mean_slope_meV": [78, 0, 32], "charge_+1": {"direction": [null, null, "[1 1 0]"], "change_in_formation_energy_meV": [null, 0, -6], "the_same_at_the_conduction_band_meV": [null, 0, -299], "mean_distance_from_Sr_to_its_1_nearest_F_Å": [null, 2.504, 2.557], "mean_distance_from_F_to_its_2_nearest_Al_Å": [null, 2.014, 2.026]}, "charge_0": {"change_in_formation_energy_meV": [null, 0, 109], "mean_distance_from_Sr_to_its_1_nearest_F_Å": [null, 2.521, 2.523], "mean_distance_from_F_to_its_2_nearest_Al_Å": [null, 2.014, 1.994]}, "(+1/0)_above_the_valence_band_eV": [null, 0.092, 0.206]}}, "run_times": ["HSE06 relaxation and search for lower states of the perfect supercell, in the DFT code (160 atoms): 37 s on one H200.", "HSE06 relaxation and search for lower states, in the DFT code, 2 runs (160 atoms): 49 to 51 s each on one H100.", "HSE06 relaxations and searches for lower states under strain of the perfect supercell, in the DFT code, 4 runs (160 atoms): 50 to 96 s each on one H200.", "HSE06 relaxations and searches for lower states under strain, in the DFT code, 2 runs (160 atoms): 241 to 335 s each on one H100.", "DD-r²SCAN relaxation and search for lower states of the perfect supercell, in the DFT code (160 atoms): 49 s on one H200.", "DD-r²SCAN relaxation and search for lower states, in the DFT code, 2 runs (160 atoms): 39 to 62 s each on one H100.", "r²SCAN relaxation and search for lower states of the perfect supercell, in the DFT code (160 atoms): 339 s on 8 vCPUs (AMD EPYC).", "r²SCAN relaxation and search for lower states, in the DFT code, 2 runs (160 atoms): 257 to 1,011 s each on 8 vCPUs (AMD EPYC 9755).", "HSEsol relaxation and search for lower states of the perfect supercell, in the DFT code (160 atoms): 37 s on one H200.", "HSEsol relaxation and search for lower states, in the DFT code, 2 runs (160 atoms): 57 to 58 s each on one H100."]}